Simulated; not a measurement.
{"material": "R3m GeTe(11-20) on R-3m BaGeF₆(01-12)", "family": "junctions of semiconductors and insulators", "design": {"substrate": "BaGeF6", "film": "GeTe", "fit": 1}, "method": "One abrupt interface between two stoichiometric slabs in vacuum, at 0 K, with the film strained to the substrate. Indices are on the axes of each space group's standard setting. Each crystal was relaxed beforehand in r²SCAN+rVV10 in VASP. The learned potential PET-MAD ranked its faces and endings, and with D3 chose the arrangement, and but for magnetic metals and some other magnets set the film's thinning and inner displacements and each slab's far face, which DFT holds as they are. r²SCAN+rVV10 in our DFT code (PAW, 480 eV, dipole correction) relaxed up to 6 Å on each side of the interface, and the same atoms of each slab alone, for up to three pairs of endings. The values are those of the pair with the highest work of separation less the cost of its two cuts, which is the potential's less what the bare slabs gain in DFT. Band edges are those of the unstrained bulk crystals in HSE06, plus any spin–orbit shift, lined up by the atoms' potentials in each slab's middle, and followed to the interface along any field there. The spin–orbit shifts of GeTe are HSE06's own, on that build. They're how far the whole zone's edges move, against the mean potential, when the coupling is turned on. The spin–orbit shifts of BaGeF₆ are from r²SCAN in VASP.", "check_against_measurements": {"summary": "The valence offsets were compared with published measurements on 103 pairs, whatever face was measured, and the conduction offsets on 40, many of them derived from measured gaps. They were 0.91 and 0.93 eV off (root mean square). Half of the valence offsets were within 0.38 eV, but 19 missed by over 1 eV, and the worst by 3.9 eV. Sorted afterwards, those with a face that is said to be made neutral by a partly filled plane, or with a warning of a field, did no better than predicting no change, and those with a gap of over 6 eV were about 1.2 eV off. The work and the dipole are unchecked. About a fifth of the library was added after this comparison: most of its magnets, ordered alloys and semimetals, every crystal of over 24 atoms, and those with Pr, Nd or a noble gas.", "properties": {"valence offset": {"bar": "missed, with a mean error in a change of 0.92 eV, against a bar of 0.35 and 1.76 for predicting no change", "least_change_taken_as_resolved": "0.95 eV"}, "conduction offset": {"bar": "missed, with a mean error in a change of 0.70 eV, against a bar of 0.35 and 1.42 for predicting no change", "least_change_taken_as_resolved": "0.95 eV"}}}, "known_limit": "Our DFT code often warns that a k-mesh, which is shifted off Γ, lacks the crystal's symmetry. For 107 bulk crystals with that warning, the HSE06 gaps were within 0.1 eV of VASP's. Its effect on the slabs is untested.", "warnings": ["Nothing tests how far the two crystals would react in time, or whether this interface could be grown. Other faces, endings or oxygen contents can give very different values."], "caution": "Some of these results are doubtful; see the notes after them.", "substrate": {"formula": "BaGeF6", "space_group": "R-3m", "lattice_lengths_A": [7.271, 7.271, 7.058], "face": "(01-12)", "cells_in_the_ending": 1, "outer_planes_before_relaxing": "F, F₂ at 1.1 Å, BaGe at 1.6 Å, F₂ at 2.2 Å (the cut goes through a plane of F₂, and leaves it partly filled, with F)", "on_the_relaxed_bare_face": "each element's outermost atom lies at a depth of 0.0 Å for F, 1.5 Å for Ge and 1.8 Å for Ba", "hse06_gap_eV": 8.56, "r2scan_rvv10_gap_without_spin_orbit_coupling_eV": 7.0, "spin_orbit_coupling_included": true, "bare_ionisation_energy_eV": 10.55, "bare_electron_affinity_eV": 1.99}, "film": {"formula": "GeTe", "space_group": "R3m", "lattice_lengths_A": [4.177, 4.177, 10.751], "face": "(11-20)", "cells_in_the_ending": 1, "outer_planes_before_relaxing": "GeTe, GeTe at 2.1 Å", "on_the_relaxed_bare_face": "each element's outermost atom lies at a depth of 0.0 Å for Te and 0.2 Å for Ge", "note": "The lattice lengths are the unstrained crystal's, and the bare levels the strained film's.", "hse06_gap_eV": 0.6, "r2scan_rvv10_gap_without_spin_orbit_coupling_eV": 0.55, "spin_orbit_coupling_included": true, "bare_ionisation_energy_eV": 4.69, "bare_electron_affinity_eV": 4.09}, "fit": "4 cells of GeTe(11-20) on 3 of BaGeF₆(01-12), with [1-10-1] along [2-201], in 105.0 Å² and 232 atoms; the film is strained by +1.4% and −0.2% in the plane and −0.1% along its normal", "values": {"valence_offset_eV": 5.85, "conduction_offset_eV": -2.1, "work_of_separation_J_per_m2": 0.26, "shortest_distance_across_A": 2.33, "interface_dipole_eV": -0.01, "alignment": "straddling (type I), with the lower conduction edge in GeTe and the higher valence edge in GeTe"}, "standard_errors": {}, "definitions": {"valence_offset_eV": "The film's valence edge less the substrate's.", "conduction_offset_eV": "The film's conduction edge less the substrate's.", "work_of_separation_J_per_m2": "The energy to part the interface into two relaxed slabs, with the film still strained.", "shortest_distance_across_A": "The shortest distance between an atom of the substrate and one of the film.", "interface_dipole_eV": "How far joining raises the film's levels against the substrate's, from where a common vacuum level puts them."}, "search": ["the learned potential PET-MAD, with D3's dispersion, relaxed 32 placings, and has a work of separation of 0.35 J/m² for this one", "BaGeF₆ ends, before relaxing and in one cell of its face, in F, F₂ at 1.1 Å, BaGe at 1.6 Å, F₂ at 2.2 Å (the cut goes through a plane of F₂, and leaves it partly filled, with F)", "GeTe ends, before relaxing and in one cell of its face, in GeTe, GeTe at 2.1 Å"], "other_endings": [], "bonding": "shortest distance across 2.33 Å (Ge–F, the film's atom first); contacts within 1.17 times their covalent radii and 0.7 Å of both atoms' shortest: Te–Ba 1.0 per nm² at 3.82 Å, Ge–Ba 1.0 per nm² at 3.84 Å", "structure": {"cell_A": [[4.812, 7.271, 0.0], [-9.624, 7.271, 0.0], [0.0, 0.0, 56.0]], "symbols": "F F F Ba Ge F F F F F F Ba Ge F F F F F F Ba Ge F F F F F F Ba Ge F F F F F F Ba Ge F F F F F F Ba Ge F F F F F F Ba Ge F F F F F F Ba Ge F F F F F F Ba Ge F F F F F F Ba Ge F F F F F F Ba Ge F F F F F F Ba Ge F F F F F F Ba Ge F F F F F F Ba Ge F F F F F F Ba Ge F F F F F F Ba Ge F F F F F F Ba Ge F F F F F F Ba Ge F F F Ge Te Ge Te Ge Te Ge Te Ge Te Ge Te Ge Te Ge Te Ge Te Ge Te Ge Te Ge Te Ge Te Ge Te Ge Te Ge Te Ge Te Ge Te Ge Te Ge Te Ge Te Ge Te Ge Te Ge Te Ge Te Ge Te Ge Te Ge Te Ge Te Ge Te Ge Te Ge Te Ge Te Ge Te Ge Te Ge Te Ge Te Ge Te Ge Te Ge Te Ge Te Ge Te Ge Te Ge Te", "substrate_atoms": 144, "positions_from_the_learned_potential_A": [[-1.83, 7.27, 7.24], [-4.73, 8.63, 8.29], [-4.73, 13.16, 8.29], [-3.36, 10.9, 9.01], [-0.99, 7.27, 8.77], [-6.97, 6.01, 9.48], [-2.16, 8.52, 9.48], [-1.01, 10.9, 10.32], [-0.25, 7.27, 10.44], [-3.97, 12.14, 11.4], [-3.97, 9.66, 11.41], [-2.71, 7.27, 11.91], [-0.31, 10.91, 12.0], [-1.47, 9.66, 12.56], [-6.29, 4.88, 12.56], [-0.37, 7.27, 13.42], [-4.39, 10.91, 13.64], [-3.29, 8.52, 14.48], [-3.29, 13.29, 14.48], [-2.04, 10.91, 15.07], [-4.45, 7.27, 15.07], [-5.61, 6.02, 15.66], [-0.8, 8.52, 15.66], [-4.5, 10.91, 16.5], [-3.71, 7.27, 16.72], [-2.61, 12.16, 17.56], [-2.61, 9.65, 17.56], [-1.36, 7.27, 18.15], [-3.77, 10.91, 18.15], [-0.11, 9.65, 18.74], [-4.93, 4.89, 18.74], [-3.82, 7.27, 19.58], [-3.03, 10.91, 19.8], [-1.9, 8.49, 20.67], [-6.77, 6.0, 20.67], [-0.7, 10.92, 21.24], [-3.09, 7.27, 21.22], [-4.3, 13.28, 21.8], [-4.21, 8.55, 21.81], [-3.06, 10.96, 22.77], [-2.39, 7.3, 22.91], [-5.97, 4.89, 23.85], [-1.2, 9.67, 23.89], [-4.91, 7.35, 24.19], [-2.39, 10.95, 24.46], [-3.55, 9.64, 24.92], [-3.49, 12.31, 24.94], [-1.71, 11.0, 26.08], [-6.64, 7.27, 7.24], [0.08, 1.36, 8.29], [0.08, 5.89, 8.29], [1.46, 3.63, 9.01], [-5.81, 7.27, 8.77], [2.65, 6.01, 9.48], [-6.97, 8.52, 9.48], [-5.83, 10.9, 10.32], [-5.06, 7.27, 10.44], [0.84, 4.87, 11.4], [0.85, 2.39, 11.41], [-7.52, 7.27, 11.91], [-5.12, 10.91, 12.0], [-6.29, 9.66, 12.56], [-6.29, 12.15, 12.56], [-5.18, 7.27, 13.42], [0.42, 3.64, 13.64], [-8.1, 8.52, 14.48], [1.52, 6.02, 14.48], [-6.85, 10.91, 15.07], [-9.26, 7.27, 15.07], [-5.61, 13.29, 15.66], [-5.61, 8.52, 15.66], [0.31, 3.64, 16.5], [-8.52, 7.27, 16.72], [2.2, 4.89, 17.56], [-7.42, 9.65, 17.56], [-6.17, 7.27, 18.15], [1.04, 3.64, 18.15], [-4.93, 9.65, 18.74], [-4.93, 12.16, 18.74], [-8.63, 7.27, 19.58], [1.78, 3.64, 19.8], [-6.75, 8.49, 20.71], [2.84, 6.02, 20.72], [-5.5, 10.91, 21.19], [-7.93, 7.25, 21.23], [0.49, 6.06, 21.82], [0.55, 1.22, 21.85], [1.65, 3.74, 22.7], [-7.25, 7.17, 22.92], [-6.0, 12.01, 23.87], [-6.11, 9.56, 23.44], [4.72, 7.17, 24.21], [-7.22, 10.73, 24.33], [1.26, 2.11, 24.65], [1.4, 4.73, 25.08], [-6.35, 10.25, 25.8], [2.99, 7.27, 7.24], [0.08, 8.63, 8.29], [-4.73, 5.89, 8.29], [-3.36, 3.63, 9.01], [3.82, 7.27, 8.77], [-2.16, 6.01, 9.48], [2.65, 8.52, 9.48], [-1.01, 3.63, 10.32], [4.56, 7.27, 10.44], [-3.97, 4.87, 11.4], [0.85, 9.66, 11.41], [2.1, 7.27, 11.91], [-0.31, 3.63, 12.0], [-1.47, 2.39, 12.56], [-1.47, 4.88, 12.56], [4.44, 7.27, 13.42], [-4.39, 3.64, 13.64], [1.52, 8.52, 14.48], [-3.29, 6.02, 14.48], [-2.04, 3.64, 15.07], [0.36, 7.27, 15.07], [-0.8, 6.02, 15.66], [-0.8, 1.25, 15.66], [-4.5, 3.64, 16.5], [1.1, 7.27, 16.72], [-2.61, 4.89, 17.56], [-2.61, 2.38, 17.56], [3.45, 7.27, 18.15], [-3.77, 3.64, 18.15], [-0.11, 2.38, 18.74], [-0.11, 4.89, 18.74], [0.99, 7.27, 19.58], [-3.03, 3.64, 19.8], [2.87, 8.5, 20.73], [-1.96, 6.0, 20.7], [-0.67, 3.61, 21.2], [1.68, 7.27, 21.23], [-4.28, 6.06, 21.85], [0.55, 8.54, 21.86], [-3.16, 3.65, 22.78], [2.36, 7.24, 22.95], [-1.12, 4.88, 23.62], [-1.28, 2.4, 23.87], [-0.08, 7.27, 24.22], [-2.35, 3.76, 24.37], [-3.42, 2.59, 25.19], [-3.29, 5.22, 24.82], [-1.37, 3.99, 25.95], [-6.62, 6.86, 48.49], [-3.98, 4.8, 48.76], [-0.43, 10.5, 46.87], [-2.8, 12.09, 46.7], [-6.49, 7.06, 44.43], [-3.99, 4.85, 44.51], [-0.35, 10.69, 42.44], [-2.79, 12.15, 42.44], [-6.37, 7.06, 40.35], [-3.99, 4.88, 40.35], [-0.35, 10.69, 38.27], [-2.79, 12.15, 38.27], [-6.37, 7.06, 36.18], [-3.99, 4.88, 36.18], [-0.35, 10.69, 34.1], [-2.79, 12.15, 34.09], [-6.48, 7.12, 32.04], [-4.01, 4.86, 32.04], [-0.44, 10.56, 29.74], [-2.79, 12.15, 29.77], [-6.69, 6.95, 27.95], [-4.04, 4.89, 27.88], [-1.8, 3.22, 48.49], [-8.79, 8.43, 48.76], [4.38, 6.86, 46.87], [2.01, 8.45, 46.7], [-1.67, 3.42, 44.43], [-8.8, 8.48, 44.51], [4.46, 7.06, 42.44], [2.02, 8.52, 42.44], [-1.56, 3.42, 40.35], [0.82, 1.25, 40.35], [4.46, 7.06, 38.27], [2.02, 8.52, 38.27], [-1.56, 3.42, 36.18], [0.82, 1.25, 36.18], [4.46, 7.06, 34.1], [2.02, 8.52, 34.09], [-1.69, 3.43, 32.08], [0.85, 1.3, 32.1], [4.32, 6.91, 29.75], [1.94, 8.42, 29.94], [-1.87, 3.3, 27.88], [0.71, 1.17, 27.8], [-4.21, 10.49, 48.49], [-1.58, 8.43, 48.76], [-2.84, 6.86, 46.87], [-5.2, 8.45, 46.7], [-4.08, 10.69, 44.43], [-1.58, 8.48, 44.51], [-2.76, 7.06, 42.44], [-5.2, 8.52, 42.44], [-3.96, 10.69, 40.35], [-1.59, 8.52, 40.35], [-2.76, 7.06, 38.27], [-5.2, 8.52, 38.27], [-3.96, 10.69, 36.18], [-1.59, 8.52, 36.18], [-2.76, 7.06, 34.1], [-5.2, 8.52, 34.09], [-4.06, 10.71, 32.07], [-1.59, 8.51, 32.07], [-2.9, 6.86, 29.66], [-5.25, 8.49, 29.76], [-4.23, 10.63, 27.9], [-1.63, 8.41, 27.79], [0.6, 6.86, 48.49], [-6.39, 12.07, 48.76], [1.97, 3.23, 46.87], [-0.39, 4.81, 46.7], [0.73, 7.06, 44.43], [-6.4, 12.12, 44.51], [2.05, 3.42, 42.44], [-0.38, 4.88, 42.44], [0.85, 7.06, 40.35], [3.23, 4.88, 40.35], [2.05, 3.42, 38.27], [-0.38, 4.88, 38.27], [0.85, 7.06, 36.18], [3.23, 4.88, 36.18], [2.05, 3.42, 34.1], [-0.38, 4.88, 34.09], [0.72, 7.06, 32.07], [-6.41, 12.13, 32.03], [2.0, 3.35, 29.7], [-0.4, 4.87, 29.79], [0.57, 6.92, 28.08], [3.29, 5.04, 27.92]], "relaxed_positions_A": [[-1.83, 7.27, 7.24], [-4.73, 8.63, 8.29], [-4.73, 13.16, 8.29], [-3.36, 10.9, 9.01], [-0.99, 7.27, 8.77], [-6.97, 6.01, 9.48], [-2.16, 8.52, 9.48], [-1.01, 10.9, 10.32], [-0.25, 7.27, 10.44], [-3.97, 12.14, 11.4], [-3.97, 9.66, 11.41], [-2.71, 7.27, 11.91], [-0.31, 10.91, 12.0], [-1.47, 9.66, 12.56], [-6.29, 4.88, 12.56], [-0.37, 7.27, 13.42], [-4.39, 10.91, 13.64], [-3.29, 8.52, 14.48], [-3.29, 13.29, 14.48], [-2.04, 10.91, 15.07], [-4.45, 7.27, 15.07], [-5.61, 6.02, 15.66], [-0.8, 8.52, 15.66], [-4.5, 10.91, 16.5], [-3.71, 7.27, 16.72], [-2.61, 12.16, 17.56], [-2.61, 9.65, 17.56], [-1.36, 7.27, 18.15], [-3.77, 10.91, 18.15], [-0.11, 9.65, 18.74], [-4.93, 4.89, 18.74], [-3.82, 7.27, 19.58], [-3.03, 10.91, 19.8], [-1.9, 8.5, 20.65], [-6.76, 5.99, 20.65], [-0.68, 10.92, 21.29], [-3.09, 7.28, 21.22], [-4.3, 13.29, 21.78], [-4.21, 8.54, 21.8], [-3.07, 10.98, 22.71], [-2.37, 7.28, 22.9], [-5.97, 4.89, 23.77], [-1.21, 9.66, 23.8], [-4.88, 7.34, 24.25], [-2.39, 10.95, 24.4], [-3.56, 9.65, 24.83], [-3.47, 12.32, 24.86], [-1.67, 10.96, 25.99], [-6.64, 7.27, 7.24], [0.08, 1.36, 8.29], [0.08, 5.89, 8.29], [1.46, 3.63, 9.01], [-5.81, 7.27, 8.77], [2.65, 6.01, 9.48], [-6.97, 8.52, 9.48], [-5.83, 10.9, 10.32], [-5.06, 7.27, 10.44], [0.84, 4.87, 11.4], [0.85, 2.39, 11.41], [-7.52, 7.27, 11.91], [-5.12, 10.91, 12.0], [-6.29, 9.66, 12.56], [-6.29, 12.15, 12.56], [-5.18, 7.27, 13.42], [0.42, 3.64, 13.64], [-8.1, 8.52, 14.48], [1.52, 6.02, 14.48], [-6.85, 10.91, 15.07], [-9.26, 7.27, 15.07], [-5.61, 13.29, 15.66], [-5.61, 8.52, 15.66], [0.31, 3.64, 16.5], [-8.52, 7.27, 16.72], [2.2, 4.89, 17.56], [-7.42, 9.65, 17.56], [-6.17, 7.27, 18.15], [1.04, 3.64, 18.15], [-4.93, 9.65, 18.74], [-4.93, 12.16, 18.74], [-8.63, 7.27, 19.58], [1.78, 3.64, 19.8], [-6.73, 8.48, 20.68], [2.85, 6.01, 20.68], [-5.48, 10.91, 21.23], [-7.91, 7.25, 21.23], [0.51, 6.04, 21.8], [0.58, 1.23, 21.83], [1.68, 3.75, 22.63], [-7.22, 7.17, 22.9], [-5.98, 12.0, 23.8], [-6.12, 9.53, 23.39], [4.72, 7.19, 24.23], [-7.22, 10.73, 24.27], [1.25, 2.14, 24.58], [1.42, 4.77, 24.97], [-6.36, 10.23, 25.73], [2.99, 7.27, 7.24], [0.08, 8.63, 8.29], [-4.73, 5.89, 8.29], [-3.36, 3.63, 9.01], [3.82, 7.27, 8.77], [-2.16, 6.01, 9.48], [2.65, 8.52, 9.48], [-1.01, 3.63, 10.32], [4.56, 7.27, 10.44], [-3.97, 4.87, 11.4], [0.85, 9.66, 11.41], [2.1, 7.27, 11.91], [-0.31, 3.63, 12.0], [-1.47, 2.39, 12.56], [-1.47, 4.88, 12.56], [4.44, 7.27, 13.42], [-4.39, 3.64, 13.64], [1.52, 8.52, 14.48], [-3.29, 6.02, 14.48], [-2.04, 3.64, 15.07], [0.36, 7.27, 15.07], [-0.8, 6.02, 15.66], [-0.8, 1.25, 15.66], [-4.5, 3.64, 16.5], [1.1, 7.27, 16.72], [-2.61, 4.89, 17.56], [-2.61, 2.38, 17.56], [3.45, 7.27, 18.15], [-3.77, 3.64, 18.15], [-0.11, 2.38, 18.74], [-0.11, 4.89, 18.74], [0.99, 7.27, 19.58], [-3.03, 3.64, 19.8], [2.88, 8.5, 20.71], [-1.96, 6.0, 20.67], [-0.67, 3.61, 21.24], [1.7, 7.26, 21.23], [-4.27, 6.07, 21.83], [0.57, 8.52, 21.85], [-3.15, 3.63, 22.7], [2.38, 7.21, 22.93], [-1.16, 4.89, 23.56], [-1.3, 2.38, 23.73], [-0.09, 7.24, 24.26], [-2.36, 3.73, 24.33], [-3.43, 2.49, 25.04], [-3.34, 5.16, 24.77], [-1.42, 3.93, 25.84], [-6.66, 6.92, 48.44], [-4.02, 4.86, 48.7], [-0.48, 10.56, 46.82], [-2.84, 12.15, 46.64], [-6.53, 7.12, 44.38], [-4.03, 4.91, 44.46], [-0.4, 10.76, 42.39], [-2.83, 12.22, 42.38], [-6.41, 7.12, 40.3], [-4.04, 4.95, 40.3], [-0.4, 10.76, 38.21], [-2.83, 12.22, 38.21], [-6.41, 7.12, 36.13], [-4.04, 4.95, 36.13], [-0.4, 10.76, 34.04], [-2.83, 12.22, 34.04], [-6.55, 7.16, 32.04], [-4.04, 4.88, 31.94], [-0.46, 10.63, 29.8], [-2.85, 12.19, 29.78], [-6.77, 6.98, 27.93], [-4.07, 4.84, 27.87], [-1.85, 3.28, 48.44], [-8.84, 8.5, 48.7], [4.34, 6.93, 46.82], [1.97, 8.51, 46.64], [-1.72, 3.48, 44.38], [-8.85, 8.55, 44.46], [4.41, 7.12, 42.39], [1.98, 8.58, 42.38], [-1.6, 3.49, 40.3], [0.78, 1.31, 40.3], [4.41, 7.12, 38.21], [1.98, 8.58, 38.21], [-1.6, 3.49, 36.13], [0.78, 1.31, 36.13], [4.41, 7.12, 34.04], [1.98, 8.58, 34.04], [-1.71, 3.46, 32.06], [0.78, 1.32, 31.99], [4.27, 6.91, 29.72], [1.87, 8.45, 29.89], [-1.91, 3.26, 28.02], [0.66, 1.17, 27.77], [-4.25, 10.56, 48.44], [-1.62, 8.5, 48.7], [-2.88, 6.93, 46.82], [-5.25, 8.51, 46.64], [-4.12, 10.75, 44.38], [-1.63, 8.55, 44.46], [-2.8, 7.12, 42.39], [-5.24, 8.58, 42.38], [-4.01, 10.76, 40.3], [-1.63, 8.58, 40.3], [-2.8, 7.12, 38.21], [-5.24, 8.58, 38.21], [-4.01, 10.76, 36.13], [-1.63, 8.58, 36.13], [-2.8, 7.12, 34.04], [-5.24, 8.58, 34.04], [-4.1, 10.76, 32.04], [-1.68, 8.52, 31.96], [-2.96, 6.83, 29.62], [-5.3, 8.51, 29.75], [-4.27, 10.63, 27.95], [-1.71, 8.32, 27.69], [0.56, 6.92, 48.44], [-6.43, 12.13, 48.7], [1.93, 3.29, 46.82], [-0.44, 4.88, 46.64], [0.69, 7.12, 44.38], [-6.44, 12.18, 44.46], [2.01, 3.49, 42.39], [-0.43, 4.95, 42.38], [0.81, 7.12, 40.3], [3.18, 4.95, 40.3], [2.01, 3.49, 38.21], [-0.43, 4.95, 38.21], [0.81, 7.12, 36.13], [3.18, 4.95, 36.13], [2.01, 3.49, 34.04], [-0.43, 4.95, 34.04], [0.64, 7.1, 32.07], [-6.43, 12.18, 31.95], [1.98, 3.41, 29.77], [-0.44, 4.91, 29.81], [0.5, 6.92, 28.04], [3.23, 5.01, 27.9]], "largest_force_eV_per_A": 0.162}, "notes_on_the_results": {"warnings": ["BaGeF₆'s bare levels, and so the dipole, are those of its partly filled plane, and may be far from a real surface's. So may the line-up, where the crystals hardly bond.", "The comparison with measurements had no search of the whole zone, and took every spin–orbit shift from r²SCAN, so it doesn't test how the edges of GeTe are found here."]}, "run_times": ["structure search with the learned potential PET-MAD and D3 (232 atoms): 919 s on 16 vCPUs (AMD EPYC).", "r²SCAN+rVV10 potentials and edges of a bulk crystal in our DFT code, 2 runs (2 to 8 atoms): 5 to 11 s each on 16 vCPUs (AMD EPYC).", "HSE06 band edges of a bulk crystal in our DFT code, 2 runs (2 to 8 atoms): 10 to 11 s each on 16 vCPUs (AMD EPYC, Intel Xeon).", "r²SCAN+rVV10 relaxation of a slab in our DFT code, 3 runs (88 to 232 atoms): 133 to 2,146 s each on 16 vCPUs (AMD EPYC).", "r²SCAN+rVV10 single point of a slab in our DFT code (232 atoms): 439 s on 60 vCPUs (AMD EPYC).", "r²SCAN+rVV10 single point of a slab in our DFT code, 2 runs (88 to 144 atoms): 109 to 111 s each on 16 vCPUs (AMD EPYC).", "HSE06 band edges of BaGeF₆, at listed points and over the zone, in our DFT code (8 atoms): 11 s on 16 vCPUs (Intel Xeon).", "HSE06 band edges of GeTe, at listed points and over the zone, in our DFT code (2 atoms): 11 s on 16 vCPUs (AMD EPYC).", "HSE06 band edges of GeTe over the zone, without and with spin–orbit coupling, each started from r²SCAN, in our DFT code (2 atoms): 110 s on 16 vCPUs (Intel Xeon)."]}